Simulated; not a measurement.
{"reaction": "RhH(CO)4 + SiH3N(CH3)2 → Rh(N(CH3)2)(CO)4 + SiH4", "what": "Exchange of ligands in the gas: H on Rh changes places with N(CH3)2 on the Si of SiH3N(CH3)2.", "about": "One reaction of two uncharged molecules in the gas. The first is a precursor for atomic layer or chemical vapour deposition, a fragment of one or the product of its earlier exchanges, and the other a co-reactant, etchant, by-product or radical that it may meet. Such reactions run where doses overlap, and are only analogues of those on a surface. The reaction was listed by rule, so the same pair may react faster in another way, and its molecules may never have been made. Each is taken as a monomer, though some, such as BH3 and many of Al's, dimerise. Formulas show which atoms are joined, and no multiple bonds.", "method": {"program": "PySCF 2.15.1, in Gaussian basis sets with density fitting. Elements beyond Kr have scalar-relativistic core potentials, and lighter ones no relativity.", "search": "The learned potential OrbMol-v2 searched each molecule's shapes, conformers and spins. It sought the path from random guesses with the bonds half made, and by drawing the free molecules together, and followed each saddle down on both sides. Isomers of one complex are taken to interconvert freely.", "structures": "The lowest few forms of each molecule and the lowest path's saddles were relaxed in ωB97X-D3(BJ), in def2-TZVP with def2-SVP on C and H. So were that path's intermediates, and the reactants' complex and the deepest one where the potential binds them by over 34 kJ/mol, in one whole spin. That functional also gave the harmonic vibrations (by finite differences), the dipoles, the Mayer bond orders and the Hirshfeld charges, whose free atoms are spherical, spin-restricted Hartree–Fock ones.", "energies": "Single points on those structures in def2-TZVPD, with no counterpoise correction. ωB97M-V is the main method, and each molecule has the spin that is lowest in it. Open shells are unrestricted, and so is a singlet saddle, pair's complex or molecule with a partly filled d shell, where ωB97X-D3(BJ) finds that lower. Those states were tested for stability only in that functional, from which the others start. The d⁰ molecules of Cr, Ru and Os were tested too, unless a doubt says otherwise, but are taken as open shells only where all four functionals prefer that by 8 kJ/mol or more, since exact exchange favours it. Other singlet molecules are restricted and untested. r²SCAN has no exact exchange, and usually puts barriers too low. Spin–orbit coupling is left out, but for the levels of free O, OH and halogen atoms, which are from separate first-order PBE0 runs in our DFT code.", "thermal_terms": "Ideal gases at 1 bar, of rigid rotors with unscaled harmonic vibrations, each in one conformer. The entropy of modes under about 100 cm⁻¹ is damped by Grimme's formula. All the methods share these terms."}, "known_errors": ["Against measurements on small molecules, ωB97M-V missed three of our five marks. Its reaction enthalpies are off by 7 kJ/mol on average (8%) in 27 cases with no transition metal, which passed, and by 20 (24%) in 14 with one, which missed. Its 16 rates of abstraction are off threefold on average, which passed. Its 12 other rates are off twentyfold, and their changes between like cases by 106%, which missed. The worst are its only two of transition metals: Ti(NMe2)4 with NH3 is ten million times too slow, for no known reason, and Fe(CO)4 with H2, which changes spin, 20,000 times too fast. Its 20 activation energies are off by 7 kJ/mol (42%), which missed. In that order CCSD(T), which lacks that Ti case, is off by 6%, 16%, elevenfold, eightfold and 21%. Four more cases have no calculated rate. Nearly all the rates are of silanes and germanes, and none is of Mo, W, Ru, Rh or Ir, nor of an exchange between centres, a silylation, an addition to an oxo or a transfer of O.", "In 47 random cases with a rate, most of them small, a separate search from other random starts gave one over ten times higher in 1 (2%), by 300,000 times, and over ten times lower in 2.", "DFT refines only the potential's lowest saddle for a stage, unless that fails. "], "molecules": {"RhH(CO)4": {"spin": "singlet", "reacting_bonds": ["Rh–H 1.58 Å, order 0.78"], "charges_e": ["Rh +0.16"], "dipole_D": 0.74, "symmetry_number": 3}, "SiH3N(CH3)2": {"spin": "singlet", "reacting_bonds": ["Si–N 1.72 Å, order 1.11"], "charges_e": ["Si +0.34"], "dipole_D": 1.06, "symmetry_number": 1}, "Rh(N(CH3)2)(CO)4": {"spin": "singlet", "reacting_bonds": ["Rh–N 2.07 Å, order 0.83"], "charges_e": ["Rh +0.25"], "dipole_D": 1.31, "symmetry_number": 1}, "SiH4": {"spin": "singlet", "reacting_bonds": ["Si–H 1.48 Å, order 0.96"], "charges_e": ["Si +0.29"], "dipole_D": 0.0, "symmetry_number": 12}}, "reaction_enthalpy_at_298_K_kJ_mol": {"ωB97M-V": 145.7, "PW6B95-D3(BJ)": 140.0, "PBE0-D3(BJ)": 145.9, "r²SCAN-D4": 134.9, "range": "11.0 kJ/mol, 8% of their mean size", "signs": "agree"}, "of_which_zero_point_kJ_mol": -5.7, "reaction_entropy_at_298_K_J_mol_K": -32.4, "ωB97M-V_reaction_free_energy_at_1_bar_kJ_mol": {"100 °C": 158.1, "200 °C": 161.8, "300 °C": 165.4, "400 °C": 169.1}, "paths": [{"whole_spin": "singlet", "tries": 280, "path": "The lowest that one search found, which DFT didn't confirm whole, so it has no rate. A lower one may exist.", "another_search": "Those tries were in two searches, of which the other gave a path that DFT didn't confirm whole.", "stages": [{"saddle_between": "an intermediate in which the incoming O or N is bound to a CO's carbon and the products' complex, by descents in DFT", "imaginary_mode_cm-1": "163i", "enthalpy_over_the_free_reactants_at_298_K_kJ_mol": {"ωB97M-V": 182.1, "PW6B95-D3(BJ)": 170.8, "PBE0-D3(BJ)": 173.2, "r²SCAN-D4": 162.5, "range": "19.6 kJ/mol, 11% of their mean size", "signs": "agree"}, "of_which_zero_point_kJ_mol": 2.2, "entropy_at_298_K_J_mol_K": -189.3, "parting": ["Rh–H 3.45 Å, order 0.00", "Si–N 2.72 Å, order 0.10"], "forming": ["Rh–N 2.21 Å, order 0.50", "Si–H 1.48 Å, order 0.93"], "other_bonds_between_the_two": ["C–N 2.28 Å, order 0.17"], "charge_on_the_first_reactants_atoms_e": 0.21, "structure_Å": "Rh 0.00 0.00 0.00; C -0.34 1.74 0.68; O -0.54 2.77 1.11; C -1.67 -0.79 0.66; O -2.61 -1.24 1.12; C 1.67 -0.26 0.99; O 2.61 -0.41 1.61; C 0.37 -1.56 -1.13; O 0.59 -2.53 -1.68; H 1.50 -0.03 -3.11; C 0.90 2.52 -1.70; H 0.90 2.95 -2.73; H 1.88 2.06 -1.54; H 0.80 3.38 -1.01; N -0.15 1.53 -1.59; C -1.46 2.11 -1.87; H -1.46 2.54 -2.88; H -1.75 2.93 -1.18; H -2.24 1.33 -1.83; Si 0.26 0.15 -3.90; H 0.48 -0.62 -5.16; H 0.03 1.55 -4.33; H -0.94 -0.47 -3.28"}]}], "doubts": ["Some of these results are doubtful; see the notes after them."], "notes_on_the_results": {"doubts": ["In DFT the singlet path stops at an intermediate, and the rest of the way wasn't followed, so a higher saddle may have been missed."]}, "run_times": ["search over shapes, conformers and spins, with the learned potential OrbMol-v2, 4 runs (5 to 18 atoms): 13 to 120 s each on 4 vCPUs (AMD EPYC, Intel Xeon).", "ωB97X-D3(BJ) relaxations and vibrations, and single points in four functionals, in PySCF (10 atoms): 770 s on 8 vCPUs (AMD EPYC).", "ωB97X-D3(BJ) relaxations and vibrations, and single points in four functionals, in PySCF, 2 runs (5 to 13 atoms): 24 to 245 s each on 4 vCPUs (AMD EPYC).", "ωB97X-D3(BJ) relaxations and vibrations, and single points in four functionals, in PySCF (18 atoms): 1,554 s on 16 vCPUs (AMD EPYC).", "search for a reaction's path, with the learned potential OrbMol-v2, 3 runs (23 atoms): 829 to 1,763 s each on 16 vCPUs (AMD EPYC).", "ωB97X-D3(BJ) saddle search and vibrations, and single points in four functionals, in PySCF, 2 runs (23 atoms): 8,884 to 9,694 s each on 16 vCPUs (AMD EPYC)."]}